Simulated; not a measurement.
{"step": "CH3CH2CH2CH2* → CH3CH2CH2CH* + H*", "face": "tetragonal WSi₂(112)", "method": "r²SCAN+rVV10 single points in two plane-wave PAW programs, our DFT code and VASP 6.6.1 (at 600 eV, mostly on its GW or hard potentials, with real-space projectors and from a rough start in RPBE), on a saddle and the minima on its two sides, as rev-vdW-DF2 made them from a learned potential's path. They share the slab of 84 atoms, the k-mesh and the smearing. Both values are without spin, so that they can be compared. rev-vdW-DF2 found no moment at the saddle, though r²SCAN may have a lower, magnetic state. The minima needn't be the lowest states of the reactants and products, and a star marks what is adsorbed. This tests the programs, and says nothing of the functional's own error.", "bonded": {"before": "C to 1 Si", "top": "C to 1 Si and 1 W; H to 1 Si and 1 W", "after": "C to 1 Si and 1 W; H to 1 Si and 1 W"}, "top_above_the_minimum_before_it_eV": {"our DFT code": 1.453, "VASP": 1.443, "difference": "0.010 eV, 0.7% of their mean size"}, "top_above_the_minimum_after_it_eV": {"our DFT code": 0.11, "VASP": 0.108, "difference": "0.002 eV, 1.8% of their mean size"}, "run_times": ["r²SCAN+rVV10 single point on a slab in our DFT code, with a search for lower electronic states, 3 runs (97 atoms): 306 to 533 s each on 16 vCPUs (AMD EPYC, Intel Xeon)."]}